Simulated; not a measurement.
{"formula": "Cs4CuO2", "space_group": "C2/m", "property": "Bader charges", "method": {"name": "r²SCAN+rVV10, with Bader's analysis of the density", "program": "our DFT code", "known_error": "In our tests on over 100 crystals, our DFT code's and VASP's mean charges of an element differed by 0.01 e in the median, and by about 0.3 e at most, in perchlorates, where our DFT code's match a calculation with all the electrons."}, "notes": ["Sites are numbered by element in the order of the structure's list, and are given only where an element's atoms differ by 0.05 e or more.", "A Bader charge is not an oxidation state: in a salt it's usually smaller, and in an alloy it also counts how the atoms share the space.", "Our own script averages the atoms' charges, and gives any maximum of the density on a bond between two like atoms of a non-metal or metalloid to those atoms.", "Electrons between the atoms, as in an electride, count as an atom's unless the density has a maximum there."], "values": {"mean_charges_e": {"Cs": 0.57, "Cu": 0.37, "O": -1.32}, "charges_of_unlike_sites_e": {"Cs1": 0.67, "Cs2": 0.47}, "mean_basin_volumes_Å3": {"Cs": 58.7, "Cu": 23.4, "O": 16.8}}, "structure": {"cell": {"a": 14.162, "b": 4.298, "c": 11.559, "beta": 124.01}, "sites": [["Cs", "4i", 0.26, 0, 0.8671], ["Cs", "4i", 0.4711, 0, 0.7375], ["Cu", "2a", 0, 0, 0], ["O", "4i", 0.0933, 0, 0.9406]], "relaxed_in": "r²SCAN+rVV10", "starting_structure": "a guess, made by putting other elements into another crystal's structure, and relaxing or resizing it with learned potentials"}, "ground_state": {"method": "r²SCAN+rVV10", "program": "our DFT code", "energy_above_hull_meV_per_atom": 0, "magnetic_order": "none"}, "run_times": {"this_property": ["Our DFT code, r²SCAN+rVV10 single point with Bader charges (7 atoms, 400 k-points): 21 s on 16 vCPUs (Intel Xeon)."]}}